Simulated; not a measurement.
{"series": "Local modes of B_Ge–v_Si in SiGe, ordered as zinc blende (the real alloy is random), by charge", "what_changes": "the charge", "about": "These values are gathered from the members' own records, and the series may have further members that aren't given here. A pair of members is compared in the methods that have both. The methods disagree on it if two put it in opposite orders, each by more than any stated margin, and it's otherwise too close to tell if one is within that margin. Signs are counted likewise. A percentage is null where the mean size is within the margin. Agreement between methods doesn't show that they're right.", "quantities": [{"quantity": "the harmonic wavenumber of the highest local vibrational mode of the defect's light atoms and their neighbours, in cm⁻¹", "methods_and_checks": ["Plane-wave PAW DFT in VASP, by finite displacements, in cells of 64 to 224 sites. Each method relaxes the defect itself, on one fixed lattice. A mode counts as local only outside the host's phonon bands, so a defect with none may still vibrate faster than one whose mode lies in a gap between them. Another method's value is for the mode that is highest in r²SCAN, though it may not be that method's own highest. It's r²SCAN's value times their ratio, which may be from a smaller cell or fewer k-points. A small v is a vacancy. For modes of heavier atoms, r²SCAN passed a check against 45 measured lines in semiconductors, with none in an oxide. It found no mode for one. Its harmonic values of the rest were 2.0% off on average and 9% at worst, and its changes between defects in one host were 8% off, with the right sign in 269 of the 270 that were over 3%. HSE06 was about 2% off, and PBEsol and RPBE 3 to 4% too low."], "members": [{"member": "-1", "note": "In r²SCAN it lies 64% above the host's phonon bands. The light atom with the largest share is B (80%), which is nearest to Si at 2.03 Å and Si at 2.03 Å. Its spin is undecided. A small gap between its levels may soften it.", "r²SCAN": 682.0, "HSE06": 693.0, "PBEsol": 683.0, "RPBE": 689.0}, {"member": "0", "note": "In r²SCAN it lies 64% above the host's phonon bands. The light atom with the largest share is B (80%), which is nearest to Si at 2.03 Å and Si at 2.03 Å. A small gap between its levels may soften it. It's sensitive to the cell's size.", "r²SCAN": 682.0, "PBEsol": 689.0, "RPBE": 693.0}, {"member": "+1", "note": "In r²SCAN it lies 63% above the host's phonon bands. The light atom with the largest share is B (79%), which is nearest to Si at 2.04 Å and Si at 2.04 Å.", "r²SCAN": 676.0, "HSE06": 687.0, "PBEsol": 680.0, "RPBE": 690.0}], "agreement": {"margin": 10.0, "all methods": {"on_each_member's_sign": {"agree": 3, "disagree": 0}, "on_each_pair's_order": {"agree": 0, "disagree": 0, "too_close_to_tell": 3}}, "PBEsol against r²SCAN": {"on_each_member's_sign": {"agree": 3, "disagree": 0}, "on_each_pair's_order": {"agree": 0, "disagree": 0, "too_close_to_tell": 3}, "mean_difference": 4.0, "mean_absolute_difference_as_percent_of_the_mean_size": 0.6, "mean_absolute_difference_in_changes_between_members_as_percent_of_their_mean_size": null}, "RPBE against r²SCAN": {"on_each_member's_sign": {"agree": 3, "disagree": 0}, "on_each_pair's_order": {"agree": 0, "disagree": 0, "too_close_to_tell": 3}, "mean_difference": 10.7, "mean_absolute_difference_as_percent_of_the_mean_size": 1.6, "mean_absolute_difference_in_changes_between_members_as_percent_of_their_mean_size": null}, "HSE06 against r²SCAN": {"on_each_member's_sign": {"agree": 2, "disagree": 0}, "on_each_pair's_order": {"agree": 0, "disagree": 0, "too_close_to_tell": 1}, "mean_difference": 11.0, "mean_absolute_difference_as_percent_of_the_mean_size": 1.6, "mean_absolute_difference_in_changes_between_members_as_percent_of_their_mean_size": null}}}]}